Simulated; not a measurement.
{"formula": "Sr2MnN3", "space_group": "Cmce", "property": "magnetic ground state among collinear orders", "method": {"name": "r²SCAN", "program": "dft", "known_error": "On insulators without a U in our tests, it told rightly whether a magnet has a net moment or is an antiferromagnet in 124 of 135, missed measured ordered moments by 0.4 μB on average, and gave an order to 9 of 22 that really have none. Its competing phases and elements may have used any of our builds. Put on one zero, their energies agreed within 0.13 meV per atom in nine of ten, but about one magnetic run in fifty ended in another state."}, "notes": ["The moments are spins alone, and a site's is that within a sphere whose radius is about 0.4 of its atom's shortest bond.", "A label such as N2 counts that element's sites, in the structure's order."], "caution": "Some of these results are doubtful; see the notes after them.", "values": {"magnetic_order": "antiferromagnetic", "kind_of_order_is_decided_in_this_method": true, "net_moment_μB_per_formula_unit": 0.0, "site_moments_μB": {"Mn": [1.27, -1.27], "N2": [0.04, -0.04], "N3": [0.03, -0.03]}, "list_of_orders": [{"order": "the ground state's order (spins opposed in all of the Mn–Mn pairs at 3.49 Å, all at 4.88 Å, none at 5.59 Å and all at 5.85 Å)", "energy_meV_per_magnetic_atom": -33}, {"order": "spins opposed in all of the Mn–Mn pairs at 3.49 Å, all at 4.88 Å, none at 5.59 Å and none at 5.85 Å", "energy_meV_per_magnetic_atom": -31}, {"order": "spins opposed in all of the Mn–Mn pairs at 3.49 Å, none at 4.88 Å, none at 5.59 Å and none at 5.85 Å", "energy_meV_per_magnetic_atom": -30}, {"order": "spins opposed in all of the Mn–Mn pairs at 3.49 Å, none at 4.88 Å, none at 5.59 Å and all at 5.85 Å", "energy_meV_per_magnetic_atom": -28}, {"order": "parallel spins", "energy_meV_per_magnetic_atom": 0}]}, "structure": {"cell": {"a": 5.578, "b": 10.903, "c": 12.208}, "sites": [["Sr", "8f", 0, 0.0569, 0.1448], ["Sr", "8f", 0, 0.1402, 0.5777], ["Mn", "8f", 0, 0.2457, 0.3355], ["N", "8e", 0.25, 0.281, 0.25], ["N", "8f", 0, 0.089, 0.366], ["N", "8f", 0, 0.1606, 0.9507]], "relaxed_in": "r²SCAN", "starting_structure": "a guess, made by putting other elements into another crystal's structure, and relaxing or resizing it with learned potentials"}, "ground_state": {"method": "r²SCAN", "program": "dft", "energy_above_hull_meV_per_atom": 8}, "notes_on_the_results": {"notes": ["By their coarse meshes of k-points, the list's energies can be several meV off.", "The crystal's relaxation began in space group C2/c with 24 atoms in the primitive cell, and ended within 0.03 Å of the higher symmetry of space group Cmce.", "The crystal lies 8 meV per atom above another structure of this formula, one built by analogy with a form of Sr₂CrN₃, in space group P-1.", "Spins are opposed in all of the Mn–Mn pairs at 3.48 Å and in all at 4.89 Å. The spins form alternating (110) layers, 2.5 Å apart. The pairs that N bridges at over 140° are Mn–N–Mn at 3.48 Å (155°), all opposed.", "This is the lowest state found from 17 collinear starts. The list's distances and energies, per Mn, are from rougher runs with fewer k-points, on the structure relaxed from parallel spins. With the two compared states relaxed and with the full k-points, this state lies 43 meV per Mn below parallel spins. The list leaves out further states, from −15.3 up.", "Without a U, the gap in r²SCAN of a compound with moments on an open d shell can be several times too narrow."]}}